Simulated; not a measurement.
{"property": "local vibrational modes of a defect", "host": "bixbyite Sc₂O₃", "formula": "Sc2O3", "defect": "Al on a site of Sc paired with N on a site of O", "symbol": "Al_Sc–N_O", "charge": "+4", "space_group_of_the_host": "Ia-3", "series": ["Local modes of N on a site of O paired with another defect, in bixbyite Sc₂O₃", "Local modes of Al_Sc–N_O in bixbyite Sc₂O₃, by charge", "Local modes of Al_Sc–N_O(+4) across hosts"], "method": "Every value is calculated by DFT, and not measured, in the plane-wave PAW program VASP 6.6.1, and is in the meta-GGA r²SCAN unless it's under another method's name. The cell has 80 sites, on the lattice of r²SCAN in our DFT code, with one mean-value k-point, a cutoff of 500 eV and the PAW files Al, N_GW_new, O_GW_new and Sc_sv_GW. Its charge has a uniform background, and its forces no correction for that. Each run began with a rough one in PBEsol, from neutral atoms, whose mismatch in charge can set off a BRMIX warning there. The form and spin that it starts from were the lowest at this charge in HSE06, in a search of many sites, shapes and spins in our DFT code, on an earlier build, in which this charge is stable for some Fermi levels. That leaves out states whose carrier spreads into the host's bands. Such a search misses a lower form in about 4% of cases. r²SCAN relaxed that start, and moved each light atom (N#1 and Al#2) by ±0.02 Å along three axes. The other force constants began as the perfect supercell's in r²SCAN, with guessed springs for new bonds. Those that a local mode needs were then calculated, by further moves along it, until at least 95% of it lay along calculated moves. That analysis is by our own code. To compare methods, the screened hybrid HSE06 and the GGAs PBEsol and RPBE were each set to relax the defect in that cell, and to move it there along the highest of those modes, up to three (only the highest of a degenerate set), allowing for a small change in their shape. All keep that one lattice. Each method's own would change its values. There is no dispersion term, spin–orbit coupling, temperature or zero-point expansion of the lattice.", "lab_check": "For modes of heavier atoms, r²SCAN passed a check against 45 measured lines in semiconductors, with none in an oxide. It found no mode for one. Its harmonic values of the rest were 2.0% off on average and 9% at worst, and its changes between defects in one host were 8% off, with the right sign in 269 of the 270 that were over 3%. HSE06 was about 2% off, and PBEsol and RPBE 3 to 4% too low. Over both H and heavier atoms, 45 isotope shifts were 4.6% off. Most of the measured lines were read in abstracts, reviews and tables, and no mode in a gap of the host's bands was among them.", "known_error": "In 95 defects in oxides, nitrides and other crystals with wide gaps, a cell of about twice this size changed local modes by 0.5% on average and 2.6% at most, but for one that relaxed otherwise. A 2×2×2 k-mesh changed those of about 120 defects by 0.2% on average and 3% at most. Harder PAW files at 950 eV changed 115 defects' modes by 0.5% on average and 7% at most. Moving every atom changed three defects' by at most 0.2%. A mode near a band's edge can count as local in one cell and not in another, and one can be missed if it's weakly localised, above all in a gap, or if it lies mostly on a displaced neighbour. Under 1,000 cm⁻¹ HSE06's values, which come from its forces, are now and then rough. ", "definitions": "A local mode here lies outside the perfect crystal's phonon bands (over 1% above their top, or in a gap and 2.5% clear of them), and has at least 30% of its kinetic energy on the light atoms and their neighbours. The defect's other atoms may have modes of their own, which are given apart, and only where they were calculated and lie over 2% above the bands. The point group is that of the atoms within about 3 Å of the defect, to 0.05 Å. Modes that it makes degenerate are given as one, at their mean, since the cell's shape and its k-points can split them, and can lower the point group too. Wavenumbers are harmonic unless they're called anharmonic, and are for each element's commonest isotope. Whether a mode shows in infrared absorption or Raman scattering isn't calculated. A light atom's force constants and own wavenumbers are with every other atom held, along its three principal axes, and aren't lines of a spectrum. Its quartiles are those of the wavenumbers among which its kinetic energy along that axis is shared once all atoms move. Inside the host's bands these are rough, since they rest mostly on the perfect crystal's force constants, and are no sharp lines. A small v is a vacancy.", "structure_in_r²SCAN": {"shape": "One N lies between the sites, with 2 O at 1.33 Å and 1 Al at 1.85 Å. One Al lies 0.79 Å from a 6-fold site of Sc, with 3 O at 1.74 to 1.75 Å, 1 N at 1.85 Å and 2 Sc at 2.77 to 2.78 Å. A 4-fold site of O is empty, 2.45 Å from the N and 2.31 Å from the Al. Those two atoms are 1.85 Å apart.", "point_group": "C1", "atoms_Å": {"N#1": "0.000 0.000 0.000", "Al#2": "-1.757 -0.400 -0.432", "O#3": "0.652 -0.921 0.701", "O#4": "0.662 0.571 -1.002", "O#5": "-1.817 -1.534 -1.748", "O#6": "-2.188 -1.375 0.948", "O#7": "-2.186 1.100 -1.216", "Sc#8": "-3.231 -0.240 -2.769", "Sc#9": "-3.202 -2.770 -0.571", "O#10": "-4.100 3.336 -1.399"}, "largest_force_left_eV/Å": 0.007}, "electrons_in_r²SCAN": {"net_spin_μB": 1, "moments_in_the_atoms'_spheres_μB": {"N#1": 0.46, "O#3": 0.15, "O#4": 0.15}, "least_gap_within_one_spin_at_the_k_point_eV": 2.48, "energies_of_other_net_spins_above_it_unrelaxed_eV": {"3 μB": 4.18}}, "top_of_the_host's_phonon_bands_in_r²SCAN": "703 cm⁻¹, from the force constants of a perfect cell of 160 sites. Those lack the long-range field of the longest longitudinal optical waves, which may lie higher, or in a gap. Without that field a gap among the optical bands can also close, and a mode in it then isn't listed.", "local_modes": [{"r²SCAN_wavenumber_cm⁻¹": 1258, "degeneracy": 1, "lies": "79% above the host's phonon bands", "shares_of_its_kinetic_energy": {"N#1": 0.6, "O#3": 0.2, "O#4": 0.18}, "moves_for_a_longest_of_1": {"N#1": "-0.99 0.14 0.08", "Al#2": "0.11 0.04 0.04", "O#3": "0.37 -0.33 0.21", "O#4": "0.36 0.15 -0.34"}, "changes_of_bonds_with_those_moves": {"N#1–O#3": 1.06, "N#1–O#4": 0.98, "N#1–Al#2": -1.01}, "direction_of_N#1's_move": "9° from a ⟨100⟩ direction", "isotopes_in_r²SCAN": [{"change": "¹⁵N in place of ¹⁴N at N#1", "wavenumber_cm⁻¹": 1232, "shift_cm⁻¹": -25.3}], "by_method_cm⁻¹": {"r²SCAN": 1258, "HSE06": 1330, "PBEsol": 1231, "RPBE": 1192}, "methods'_range_as_%_of_their_mean": 11.1}, {"r²SCAN_wavenumber_cm⁻¹": 1067, "degeneracy": 1, "lies": "52% above the host's phonon bands", "motion": "N#1 moves to and fro between O#3 and O#4, lengthening one distance as it shortens the other: an asymmetric stretch.", "shares_of_its_kinetic_energy": {"N#1": 0.59, "O#4": 0.2, "O#3": 0.17}, "moves_for_a_longest_of_1": {"N#1": "-0.02 -0.65 0.76", "Al#2": "0.00 -0.05 0.05", "O#3": "-0.27 0.33 -0.26", "O#4": "0.30 0.23 -0.40"}, "changes_of_bonds_with_those_moves": {"N#1–O#3": -1.34, "N#1–O#4": 1.41, "Al#2–O#6": -0.12, "Al#2–O#7": 0.11}, "direction_of_N#1's_move": "5° from a ⟨110⟩ direction", "isotopes_in_r²SCAN": [{"change": "¹⁵N in place of ¹⁴N at N#1", "wavenumber_cm⁻¹": 1046, "shift_cm⁻¹": -21.1}], "by_method_cm⁻¹": {"r²SCAN": 1067, "HSE06": 1176, "PBEsol": 1071, "RPBE": 1025}, "methods'_range_as_%_of_their_mean": 14.0}, {"r²SCAN_wavenumber_cm⁻¹": 836, "degeneracy": 1, "lies": "19% above the host's phonon bands", "shares_of_its_kinetic_energy": {"Al#2": 0.44, "O#6": 0.28, "O#7": 0.22}, "moves_for_a_longest_of_1": {"N#1": "0.01 -0.10 0.12", "Al#2": "0.00 0.70 -0.67", "O#3": "-0.05 0.05 -0.03", "O#4": "0.05 0.04 -0.06", "O#6": "-0.24 -0.47 0.85", "O#7": "0.23 -0.78 0.35", "Sc#8": "0.03 0.03 0.03", "Sc#9": "-0.02 -0.03 -0.04", "O#10": "-0.06 0.07 -0.03"}, "changes_of_bonds_with_those_moves": {"N#1–O#3": -0.21, "N#1–O#4": 0.22, "Al#2–O#6": 1.91, "Al#2–O#7": -1.78, "Al#2–Sc#8": -0.65, "Al#2–Sc#9": 0.6}, "direction_of_Al#2's_move": "1° from a ⟨110⟩ direction", "by_method_cm⁻¹": {"r²SCAN": 836, "HSE06": 837, "PBEsol": 805, "RPBE": 813}, "methods'_range_as_%_of_their_mean": 3.9}, {"r²SCAN_wavenumber_cm⁻¹": 805, "degeneracy": 1, "lies": "15% above the host's phonon bands", "motion": "It mainly stretches O#5–Al#2.", "shares_of_its_kinetic_energy": {"O#5": 0.63, "Al#2": 0.26}, "moves_for_a_longest_of_1": {"Al#2": "0.07 0.35 0.35", "O#3": "-0.04 0.07 -0.08", "O#4": "-0.03 -0.07 0.08", "O#5": "0.13 -0.72 -0.68", "O#10": "-0.02 0.06 -0.08"}, "changes_of_bonds_with_those_moves": {"N#1–Al#2": -0.25, "Al#2–O#5": 1.48, "Al#2–O#7": -0.12, "Al#2–Sc#8": 0.33, "Al#2–Sc#9": 0.35}, "direction_of_Al#2's_move": "8° from a ⟨110⟩ direction", "isotopes_in_r²SCAN": [{"change": "¹⁸O in place of ¹⁶O at O#5", "wavenumber_cm⁻¹": 779, "shift_cm⁻¹": -26.8}]}, {"r²SCAN_wavenumber_cm⁻¹": 735, "degeneracy": 1, "lies": "5% above the host's phonon bands, but so near them that the longest longitudinal optical waves, which the cell lacks, may reach it", "motion": "It's mostly a motion of other atoms, with under a tenth of its kinetic energy on N#1 and Al#2.", "shares_of_its_kinetic_energy": {"O#7": 0.32, "O#6": 0.26, "Al#2": 0.05, "O#5": 0.03, "O#10": 0.02}, "moves_for_a_longest_of_1": {"N#1": "0.13 0.03 0.05", "Al#2": "0.14 -0.22 -0.16", "O#3": "0.02 -0.06 0.09", "O#4": "0.03 0.09 -0.07", "O#5": "0.09 -0.25 -0.18", "O#6": "-0.23 -0.25 0.83", "O#7": "-0.33 0.93 -0.15", "Sc#8": "0.05 -0.04 0.07", "Sc#9": "0.06 0.10 -0.08", "O#10": "0.10 -0.12 0.21"}, "changes_of_bonds_with_those_moves": {"Al#2–O#6": 0.89, "Al#2–O#7": 1.1, "Al#2–Sc#8": -0.14, "Al#2–Sc#9": -0.23}}, {"r²SCAN_wavenumber_cm⁻¹": 729, "degeneracy": 1, "lies": "4% above the host's phonon bands, but so near them that the longest longitudinal optical waves, which the cell lacks, may reach it", "shares_of_its_kinetic_energy": {"O#3": 0.17, "O#4": 0.16, "N#1": 0.1, "O#10": 0.1, "Al#2": 0.09}, "moves_for_a_longest_of_1": {"N#1": "0.82 0.16 0.14", "Al#2": "-0.56 -0.08 -0.11", "O#3": "0.14 -0.62 0.78", "O#4": "0.11 0.66 -0.70", "O#5": "0.18 -0.14 -0.06", "O#6": "0.15 -0.03 -0.09", "O#7": "0.16 -0.08 -0.02", "Sc#8": "0.03 -0.02 0.09", "Sc#9": "0.04 0.12 0.00", "O#10": "-0.33 0.38 -0.61"}, "changes_of_bonds_with_those_moves": {"N#1–O#3": 0.54, "N#1–O#4": 0.49, "N#1–Al#2": 1.42, "Al#2–O#6": -0.18, "Al#2–O#7": -0.23, "Al#2–Sc#8": -0.48, "Al#2–Sc#9": -0.48}, "isotopes_in_r²SCAN": [{"change": "¹⁵N in place of ¹⁴N at N#1", "wavenumber_cm⁻¹": 727, "shift_cm⁻¹": -2.2}]}], "modes_above_the_bands_on_the_defect's_other_atoms": [{"r²SCAN_wavenumber_cm⁻¹": 721, "atom_with_the_largest_share": "O (18%), 4.5 Å from the nearest light atom, with Sc at 1.94 Å, Sc at 2.11 Å, Sc at 2.12 Å and Sc at 2.18 Å"}], "light_atoms_in_r²SCAN": [{"atom": "N#1", "neighbours_Å": {"O#3": 1.328, "O#4": 1.33, "Al#2": 1.853}, "principal_axes": [{"axis": "-0.99 0.12 0.05", "force_constant_eV/Å²": 54.8, "own_wavenumber_cm⁻¹": 1032, "quartiles_cm⁻¹": [700, 1260, 1260]}, {"axis": "-0.05 -0.65 0.76", "force_constant_eV/Å²": 37.5, "own_wavenumber_cm⁻¹": 853, "quartiles_cm⁻¹": [380, 1070, 1070]}, {"axis": "0.12 0.75 0.65", "force_constant_eV/Å²": 4.73, "own_wavenumber_cm⁻¹": 303, "quartiles_cm⁻¹": [180, 210, 320]}]}, {"atom": "Al#2", "neighbours_Å": {"O#5": 1.738, "O#6": 1.744, "O#7": 1.746, "N#1": 1.853, "Sc#8": 2.768, "Sc#9": 2.78}, "principal_axes": [{"axis": "0.01 -0.73 0.68", "force_constant_eV/Å²": 38.8, "own_wavenumber_cm⁻¹": 625, "quartiles_cm⁻¹": [320, 530, 840]}, {"axis": "0.44 0.61 0.66", "force_constant_eV/Å²": 31.4, "own_wavenumber_cm⁻¹": 562, "quartiles_cm⁻¹": [280, 530, 810]}, {"axis": "0.90 -0.29 -0.32", "force_constant_eV/Å²": 19.4, "own_wavenumber_cm⁻¹": 442, "quartiles_cm⁻¹": [180, 300, 530]}]}], "bonds_by_method_Å": {"mean from N#1 to O#3 and O#4": {"r²SCAN": 1.329, "HSE06": 1.313, "PBEsol": 1.329, "RPBE": 1.342}, "mean from Al#2 to O#5, O#6 and O#7": {"r²SCAN": 1.743, "HSE06": 1.742, "PBEsol": 1.757, "RPBE": 1.755}}, "host_crystal": {"primitive_cell_Å": ["4.9169 4.9169 4.9169", "4.9169 -4.9169 -4.9169", "-4.9169 4.9169 -4.9169"], "supercell_matrices": {"80 sites": [[1, 0, 1], [0, 1, 1], [-1, -1, 0]]}}, "run_times": ["r²SCAN relaxation, force constants and local modes, in VASP, in the small cell (80 atoms): 10,898 s on 16 vCPUs (AMD EPYC).", "HSE06 relaxation and displacements, in VASP, in the small cell (80 atoms): 13,346 s on 32 vCPUs (AMD EPYC).", "PBEsol relaxation and displacements, in VASP, in the small cell (80 atoms): 1,591 s on 16 vCPUs (Intel Xeon).", "RPBE relaxation and displacements, in VASP, in the small cell (80 atoms): 2,172 s on 16 vCPUs (AMD EPYC).", "r²SCAN single point at another spin, in VASP, in the small cell (80 atoms): 273 s on 16 vCPUs (AMD EPYC)."]}